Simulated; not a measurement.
{"formula": "K2Be5As4", "space_group": "Cmcm", "property": "effective masses", "method": {"name": "r²SCAN without spin–orbit coupling or phonons, as the bare bands' conductivity masses, averaged over each edge's carriers at 300 K", "program": "The DFT code and BoltzTraP2 26.3.1", "known_error": "In our tests against HSE06 with spin–orbit coupling, r²SCAN's mean masses were 8% off for the electrons of 12 semiconductors and 13% off for the holes of nine, which were mostly too light."}, "notes": ["A carrier's mass is the harmonic mean over directions.", "The distance to the next band is the least at one k-point, among the states within 0.1 eV of the edge.", "Coordinates of k are in the reciprocal axes of the conventional cell.", "The remaining notes are on the crystal's structure and ground state.", "The gap in r²SCAN is typically 20 to 30% too narrow, by our tests."], "caution": "Some of these results are doubtful; see the notes after them.", "structure": {"cell": {"a": 10.719, "b": 6.43, "c": 10.782}, "sites": [["K", "8e", 0.2229, 0, 0], ["Be", "4c", 0, 0.0056, 0.25], ["Be", "8f", 0, 0.3516, 0.6142], ["Be", "8g", 0.1354, 0.3952, 0.25], ["As", "8f", 0, 0.2793, 0.0975], ["As", "8g", 0.1578, 0.7623, 0.25]], "relaxed_in": "r²SCAN", "starting_structure": "a guess, made by putting other elements into another crystal's structure, and relaxing or resizing it with learned potentials"}, "values": {"electron_mass_mₑ": 0.47, "electron_masses_by_direction_mₑ": {"along c": 0.39, "along b": 0.45, "along a": 0.64}, "electron_density_of_states_mass_mₑ": 0.48, "effective_density_of_conduction_states_at_300_K_per_cm3": 8.3e+18, "conduction_bottom_at": "zone-boundary point k = (1, 0, 0)", "distance_to_the_next_conduction_band_eV": 0.32, "hole_mass_mₑ": 0.44, "hole_masses_by_direction_mₑ": {"along c": 0.24, "along a": 0.67, "along b": 0.82}, "hole_density_of_states_mass_mₑ": 1.2, "effective_density_of_valence_states_at_300_K_per_cm3": 3.5e+19, "valence_top_at": "near k = (0.33, 0, 0)", "distance_to_the_next_valence_band_eV": 0.0}, "ground_state": {"method": "r²SCAN", "program": "dft", "energy_above_hull_meV_per_atom": 42, "magnetic_order": "none"}, "notes_on_the_results": {"notes": ["With spin–orbit coupling the valence top is at Γ, so the holes' masses may differ from these."]}, "run_times": {"this_property": ["r²SCAN single point with band energies, 6 runs (22 atoms, 32 k-points): from 6 s (bands at 32 k-points) to 90 s (bands at 320 k-points) on 16 vCPUs, summing to 3.5 min.", "r²SCAN single point with band energies (22 atoms, 32 k-points, bands at 1 k-point): 17 s on 4 vCPUs (Intel Xeon).", "BoltzTraP2, band interpolation and Boltzmann transport (22 atoms, 6 bands, 650 irreducible k-points): 12 s on 4 vCPUs (AMD EPYC).", "Together these used 58 vCPU-minutes."]}}